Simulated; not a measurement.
{"material": "P6₃/mmc Co(0001) on Pnnm RuP₂(010)", "family": "metals on semiconductors and insulators", "design": {"substrate": "RuP2", "film": "Co", "fit": 1}, "method": "One abrupt interface between two stoichiometric slabs in vacuum, at 0 K, with the film strained to the substrate. Indices are on the axes of each space group's standard setting. Each crystal was relaxed beforehand in r²SCAN+rVV10 in VASP. The learned potential PET-MAD ranked its faces and endings, and with D3 chose the arrangement, and but for magnetic metals and some other magnets set the film's thinning and inner displacements and each slab's far face, which DFT holds as they are. r²SCAN+rVV10 in our DFT code (PAW, 480 eV, dipole correction) relaxed up to 6 Å on each side of the interface, and the same atoms of each slab alone, for up to three pairs of endings. The values are those of the pair with the highest work of separation less the cost of its two cuts, which is the potential's less what the bare slabs gain in DFT. Band edges are those of the unstrained bulk crystals in HSE06, plus any spin–orbit shift from r²SCAN in VASP, lined up by the atoms' potentials in each slab's middle, and followed to the interface along any field there.", "check_against_measurements": {"summary": "The barriers were compared with published measurements on 249 pairs, whatever face was measured and with a pair's two barriers related by its measured gap, and were 0.45 eV off for electrons and 0.53 for holes (root mean square), with the largest misses on wide gaps. Their differences between two substrates under one metal beat predicting none, though for electrons only narrowly without the gaps of over 5 eV, but those between two metals on one substrate didn't: they were 0.44 eV off against 0.38, though 70% of those measured at 0.2 eV or more had the right sign. The works were compared with those of 62 pairs, mostly from liquid drops on ceramics or glass and then raised by 28% (the median by which the solid metals' calculated surface energies exceed their liquids' measured surface tensions), and were 0.76 J/m² too high on average, most of all on nitrides, SiC and diamond, and their differences were worse than predicting none (1.04 against 0.54 J/m²). The dipole is unchecked. Where two metals' barriers were calculated to differ by 0.65 eV or more, the measured difference was typically a third of that, so a ranking of metals is the calculation's, and may not hold in real contacts. The 25 electron barriers that were calculated at 0.6 eV or less, with 1.5 eV or more for holes, were 0.5 eV too low on average. About a fifth of the library was added after this comparison: most of its magnets, ordered alloys and semimetals, every crystal of over 24 atoms, and those with Pr, Nd or a noble gas. Eleven electron barriers with those metals, seven of them Cr's, were then 0.77 eV off, or 0.43 without Cr on BN, which was 2.2 eV too low. Three more were stopped unfinished.", "properties": {"electron barrier": {"bar": "missed, with an error in a change of substrate of 0.63 eV, against a bar of 0.40 and 1.31 for predicting no change", "least_change_taken_as_resolved": "0.65 eV"}, "hole barrier": {"bar": "missed, with an error in a change of substrate of 0.80 eV, against a bar of 0.40 and 1.71 for predicting no change", "least_change_taken_as_resolved": "0.8 eV"}}, "failed": {"a barrier's change between two metals on one substrate": "an error of 0.44 eV, against a bar of 0.40 and 0.38 for predicting no change", "work of separation": "an error in a change of 1.04 J/m², against a bar of 0.45 and 0.54 for predicting no change"}}, "known_limit": "Against measurements of liquid metals on crystals with a gap, this method's works of separation did worse than predicting no change. They are those of ideal, clean faces, and can be many times the measured ones, above all on diamond, SiC and nitrides.", "warnings": ["Nothing tests how far the two crystals would react in time, or whether this interface could be grown. Other faces, endings or oxygen contents can give very different values."], "caution": "Some of these results are doubtful; see the notes after them.", "substrate": {"formula": "RuP2", "space_group": "Pnnm", "lattice_lengths_A": [5.105, 5.891, 2.889], "face": "(010)", "cells_in_the_ending": 1, "outer_planes_before_relaxing": "P, Ru at 0.7 Å, P at 1.5 Å, P at 2.9 Å", "on_the_relaxed_bare_face": "each element's outermost atom lies at a depth of 0.0 Å for P and 0.9 Å for Ru", "hse06_gap_eV": 1.05, "r2scan_rvv10_gap_without_spin_orbit_coupling_eV": 0.61, "spin_orbit_coupling_included": true, "bare_ionisation_energy_eV": 6.23, "bare_electron_affinity_eV": 5.18}, "film": {"formula": "Co", "space_group": "P6_3/mmc", "lattice_lengths_A": [2.466, 2.466, 4.003], "face": "(0001)", "cells_in_the_ending": 1, "outer_planes_before_relaxing": "Co, Co at 2.0 Å", "note": "The lattice lengths are the unstrained crystal's, and the bare levels the strained film's.", "bare_work_function_eV": 4.95}, "fit": "8 cells of Co(0001) on 3 of RuP₂(010), with [11-20] along [100], in 44.2 Å² and 120 atoms; the film is strained by +3.5% and +1.4% in the plane and −2.7% along its normal", "values": {"electron_barrier_eV": 0.04, "hole_barrier_eV": 1.01, "work_of_separation_J_per_m2": 3.12, "shortest_distance_across_A": 2.08, "interface_dipole_eV": -0.28}, "standard_errors": {"electron_barrier_eV": 0.2, "hole_barrier_eV": 0.2, "interface_dipole_eV": 0.2}, "definitions": {"electron_barrier_eV": "The substrate's conduction edge less the Fermi level.", "hole_barrier_eV": "The Fermi level less the substrate's valence edge.", "work_of_separation_J_per_m2": "The energy to part the interface into two relaxed slabs, with the film still strained.", "shortest_distance_across_A": "The shortest distance between an atom of the substrate and one of the film.", "interface_dipole_eV": "How far joining raises the film's levels against the substrate's, from where a common vacuum level puts them.", "standard_errors": "Rough allowances for tied endings, a field in a slab, charge in r²SCAN's bands or a semimetal's gap on the k-mesh. They aren't statistical, and leave out the method's own error."}, "search": ["the learned potential PET-MAD, with D3's dispersion, relaxed 32 placings, and has a work of separation of 4.14 J/m² for this one", "RuP₂ ends, before relaxing and in one cell of its face, in P, Ru at 0.7 Å, P at 1.5 Å, P at 2.9 Å", "Co ends, before relaxing and in one cell of its face, in Co, Co at 2.0 Å", "the potential has no spin, and was given Ni in place of Co", "in the search, ferromagnetic Co kept its bulk's structure throughout"], "other_endings": [], "bonding": "shortest distance across 2.08 Å (Co–P, the film's atom first); contacts within 1.17 times their covalent radii and 0.7 Å of both atoms' shortest: Co–P 15.8 per nm² at 2.08–2.33 Å, Co–Ru 13.6 per nm² at 2.63–2.92 Å", "structure": {"cell_A": [[0.0, 5.105, 0.0], [-8.667, 0.0, 0.0], [0.0, 0.0, 48.0]], "symbols": "P Ru P P Ru P P Ru P P Ru P P Ru P P Ru P P Ru P P Ru P P Ru P P Ru P P Ru P P Ru P P Ru P P Ru P P Ru P P Ru P P Ru P P Ru P P Ru P P Ru P P Ru P P Ru P P Ru P P Ru P Co Co Co Co Co Co Co Co Co Co Co Co Co Co Co Co Co Co Co Co Co Co Co Co Co Co Co Co Co Co Co Co Co Co Co Co Co Co Co Co Co Co Co Co Co Co Co Co", "substrate_atoms": 72, "positions_from_the_learned_potential_A": [[-5.78, 4.3, 7.28], [-4.34, 2.59, 8.08], [-5.78, 0.86, 8.74], [-4.33, 3.39, 10.17], [-5.78, 0.0, 10.95], [-4.33, 1.72, 11.66], [-5.78, 4.28, 13.13], [-4.33, 2.55, 13.87], [-5.78, 0.83, 14.62], [-4.33, 3.38, 16.07], [-5.78, 0.0, 16.82], [-4.33, 1.72, 17.56], [-5.78, 4.28, 19.02], [-4.33, 2.55, 19.76], [-5.78, 0.83, 20.51], [-4.33, 3.38, 21.97], [-5.78, 0.0, 22.71], [-4.33, 1.72, 23.45], [-5.79, 4.28, 24.91], [-4.34, 2.56, 25.63], [-5.8, 0.83, 26.41], [-4.34, 3.51, 27.73], [-5.77, 0.02, 28.55], [-4.33, 1.77, 28.98], [-2.89, 4.3, 7.28], [-1.45, 2.59, 8.08], [-2.89, 0.86, 8.74], [-1.44, 3.39, 10.17], [-2.89, 0.0, 10.95], [-1.44, 1.72, 11.66], [-2.89, 4.28, 13.13], [-1.44, 2.55, 13.87], [-2.89, 0.83, 14.62], [-1.44, 3.38, 16.07], [-2.89, 0.0, 16.82], [-1.44, 1.72, 17.56], [-2.89, 4.28, 19.02], [-1.44, 2.55, 19.76], [-2.89, 0.83, 20.51], [-1.44, 3.38, 21.97], [-2.89, 0.0, 22.71], [-1.44, 1.72, 23.45], [-2.88, 4.28, 24.91], [-1.44, 2.56, 25.66], [-2.87, 0.83, 26.41], [-1.41, 3.47, 27.82], [-2.9, 0.02, 28.55], [-1.47, 1.83, 29.31], [-0.0, 4.3, 7.28], [-7.22, 2.59, 8.08], [-8.67, 0.86, 8.74], [-7.22, 3.39, 10.17], [-8.67, 0.0, 10.95], [-7.22, 1.72, 11.66], [0.0, 4.28, 13.13], [-7.22, 2.55, 13.87], [0.0, 0.83, 14.62], [-7.22, 3.38, 16.07], [0.0, 0.0, 16.82], [-7.22, 1.72, 17.56], [0.0, 4.28, 19.02], [-7.22, 2.55, 19.76], [0.0, 0.83, 20.51], [-7.22, 3.38, 21.97], [0.0, 0.0, 22.71], [-7.22, 1.72, 23.45], [-0.0, 4.29, 24.93], [-7.23, 2.56, 25.66], [-0.0, 0.84, 26.43], [-7.26, 3.48, 27.82], [-0.0, 0.07, 28.59], [-7.21, 1.83, 29.31], [-1.45, 4.4, 40.72], [-2.17, 0.57, 38.77], [-1.45, 4.4, 36.82], [-2.17, 0.57, 34.88], [-1.45, 4.4, 32.93], [-2.17, 0.57, 30.98], [-7.95, 3.12, 40.72], [-0.01, 4.4, 38.77], [-7.95, 3.12, 36.82], [-0.01, 4.4, 34.88], [-7.95, 3.12, 32.93], [-0.01, 4.4, 30.98], [-1.45, 1.85, 40.72], [-2.17, 3.12, 38.77], [-1.45, 1.85, 36.82], [-2.17, 3.12, 34.88], [-1.45, 1.85, 32.93], [-2.17, 3.12, 30.98], [-7.95, 0.57, 40.72], [-0.01, 1.85, 38.77], [-7.95, 0.57, 36.82], [-0.01, 1.85, 34.88], [-7.95, 0.57, 32.93], [-0.01, 1.85, 30.98], [-5.78, 4.4, 40.72], [-6.51, 0.57, 38.77], [-5.78, 4.4, 36.82], [-6.51, 0.57, 34.88], [-5.78, 4.4, 32.93], [-6.51, 0.57, 30.98], [-3.62, 3.12, 40.72], [-4.34, 4.4, 38.77], [-3.62, 3.12, 36.82], [-4.34, 4.4, 34.88], [-3.62, 3.12, 32.93], [-4.34, 4.4, 30.98], [-5.78, 1.85, 40.72], [-6.51, 3.12, 38.77], [-5.78, 1.85, 36.82], [-6.51, 3.12, 34.88], [-5.78, 1.85, 32.93], [-6.51, 3.12, 30.98], [-3.62, 0.57, 40.72], [-4.34, 1.85, 38.77], [-3.62, 0.57, 36.82], [-4.34, 1.85, 34.88], [-3.62, 0.57, 32.93], [-4.34, 1.85, 30.98]], "relaxed_positions_A": [[-5.78, 4.3, 7.28], [-4.34, 2.59, 8.08], [-5.78, 0.86, 8.74], [-4.33, 3.39, 10.17], [-5.78, 0.0, 10.95], [-4.33, 1.72, 11.66], [-5.78, 4.28, 13.13], [-4.33, 2.55, 13.87], [-5.78, 0.83, 14.62], [-4.33, 3.38, 16.07], [-5.78, 0.0, 16.82], [-4.33, 1.72, 17.56], [-5.78, 4.28, 19.02], [-4.33, 2.55, 19.76], [-5.78, 0.83, 20.51], [-4.33, 3.38, 21.97], [-5.78, 0.0, 22.71], [-4.33, 1.72, 23.45], [-5.78, 4.27, 24.9], [-4.33, 2.56, 25.63], [-5.78, 0.83, 26.39], [-4.33, 3.44, 27.77], [-5.77, 0.01, 28.54], [-4.32, 1.75, 29.15], [-2.89, 4.3, 7.28], [-1.45, 2.59, 8.08], [-2.89, 0.86, 8.74], [-1.44, 3.39, 10.17], [-2.89, 0.0, 10.95], [-1.44, 1.72, 11.66], [-2.89, 4.28, 13.13], [-1.44, 2.55, 13.87], [-2.89, 0.83, 14.62], [-1.44, 3.38, 16.07], [-2.89, 0.0, 16.82], [-1.44, 1.72, 17.56], [-2.89, 4.28, 19.02], [-1.44, 2.55, 19.76], [-2.89, 0.83, 20.51], [-1.44, 3.38, 21.97], [-2.89, 0.0, 22.71], [-1.44, 1.72, 23.45], [-2.89, 4.27, 24.9], [-1.44, 2.56, 25.64], [-2.88, 0.83, 26.39], [-1.42, 3.46, 27.81], [-2.89, 0.0, 28.55], [-1.48, 1.81, 29.25], [-0.0, 4.3, 7.28], [-7.22, 2.59, 8.08], [-8.67, 0.86, 8.74], [-7.22, 3.39, 10.17], [-8.67, 0.0, 10.95], [-7.22, 1.72, 11.66], [0.0, 4.28, 13.13], [-7.22, 2.55, 13.87], [0.0, 0.83, 14.62], [-7.22, 3.38, 16.07], [0.0, 0.0, 16.82], [-7.22, 1.72, 17.56], [0.0, 4.28, 19.02], [-7.22, 2.55, 19.76], [0.0, 0.83, 20.51], [-7.22, 3.38, 21.97], [0.0, 0.0, 22.71], [-7.22, 1.72, 23.45], [0.0, 4.28, 24.9], [-7.22, 2.56, 25.64], [0.0, 0.83, 26.4], [-7.24, 3.46, 27.8], [0.01, 0.06, 28.57], [-7.18, 1.82, 29.25], [-1.46, 4.4, 40.83], [-2.19, 0.57, 38.88], [-1.46, 4.4, 36.93], [-2.14, 0.58, 34.98], [-1.47, 4.41, 32.96], [-2.19, 0.58, 31.1], [-7.96, 3.13, 40.83], [-0.02, 4.4, 38.88], [-7.96, 3.13, 36.93], [0.02, 4.39, 34.98], [-7.98, 3.09, 32.95], [-0.02, 4.3, 31.05], [-1.46, 1.85, 40.83], [-2.19, 3.13, 38.88], [-1.46, 1.85, 36.93], [-2.15, 3.12, 35.0], [-1.48, 1.89, 32.94], [-2.22, 3.21, 30.94], [-7.96, 0.57, 40.83], [-0.02, 1.85, 38.88], [-7.96, 0.57, 36.93], [0.02, 1.84, 34.99], [-8.01, 0.54, 32.94], [0.01, 1.79, 30.92], [-5.8, 4.4, 40.83], [-6.52, 0.57, 38.88], [-5.8, 4.4, 36.93], [-6.49, 0.57, 34.99], [-5.8, 4.4, 32.96], [-6.49, 0.57, 31.09], [-3.63, 3.13, 40.83], [-4.35, 4.4, 38.88], [-3.63, 3.13, 36.93], [-4.33, 4.4, 35.01], [-3.62, 3.17, 33.0], [-4.34, 4.43, 30.95], [-5.8, 1.85, 40.83], [-6.52, 3.13, 38.88], [-5.8, 1.85, 36.93], [-6.49, 3.14, 35.0], [-5.85, 1.87, 33.0], [-6.49, 3.18, 30.96], [-3.63, 0.57, 40.83], [-4.35, 1.85, 38.88], [-3.63, 0.57, 36.93], [-4.32, 1.85, 34.98], [-3.65, 0.55, 33.0], [-4.33, 1.9, 31.22]], "largest_force_eV_per_A": 0.064}, "notes_on_the_results": {"warnings": ["The Fermi level has reached r²SCAN's own conduction band, whose carriers hold it back, so the barriers are less sure. The edges are read just behind the relaxed atoms."]}, "run_times": ["structure search with the learned potential PET-MAD and D3 (120 atoms): 167 s on 16 vCPUs (Intel Xeon).", "r²SCAN+rVV10 potentials and edges of a bulk crystal in our DFT code (6 atoms): 6 s on 16 vCPUs (AMD EPYC).", "HSE06 band edges of a bulk crystal in our DFT code (6 atoms): 5 s on 16 vCPUs (AMD EPYC).", "r²SCAN+rVV10 relaxation of a slab in our DFT code, 3 runs (48 to 120 atoms): 117 to 949 s each on 16 vCPUs (Intel Xeon).", "r²SCAN+rVV10 single point of a slab in our DFT code (120 atoms): 551 s on 60 vCPUs (AMD EPYC).", "r²SCAN+rVV10 single point of a slab in our DFT code, 2 runs (48 to 72 atoms): 97 to 99 s each on 16 vCPUs (AMD EPYC, Intel Xeon)."]}